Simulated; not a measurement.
{"material": "amorphous Si₆₁Al₃₄Sc₅ oxynitride with 28% N", "family": "silicate, aluminate and oxynitride glasses", "design": {"Al": 34, "Mg": 0, "Sr": 0, "La": 0, "Y": 0, "Sc": 5, "Ta": 0, "Ti": 0, "nitrogen": 28}, "nominal_atomic_percent": {"Si": 23.61, "Al": 13.16, "Sc": 1.94, "O": 44.13, "N": 17.16}, "method": "One small cell of this glass, which a learned potential quenched from the melt. r²SCAN in the DFT code relaxed the atoms without spin, in a cell whose volume the potential had set, and HSE06 was run on the result. A gap lies between a cell's highest filled and lowest empty levels at Γ, so tail and defect states count. The formation energy is from the elements' crystals and O₂ and N₂ molecules, with no correction. The quench is many orders of magnitude faster than any real melt's, and the glass has no hydrogen or pores, so a deposited film may be denser or lighter. This composition may crystallise, unmix or lose nitrogen when it is really melted.", "check_against_measurements": "None of these values has been checked against measurements.", "atoms_in_the_cell": {"Al": 11, "N": 14, "O": 35, "Sc": 1, "Si": 19}, "shows_crystalline_order": false, "formation_energy_ev_per_atom": -2.397, "r2scan_gap_ev": 3.765, "hse06_gap_ev": 4.759, "relaxation": {"converged": true, "steps": 7, "energy_change_ev": -0.105, "largest_force_left_ev_per_angstrom": 0.039}, "structure_from_the_learned_potential": {"cubic_cell_side_angstrom": 9.983, "positions_angstrom": {"Al": [[4.23, 8.777, 1.623], [1.343, 6.716, 8.567], [8.001, 4.769, 2.749], [9.302, 4.349, 0.397], [2.069, 7.071, 1.299], [3.235, 2.914, 4.228], [1.764, 5.397, 5.851], [8.218, 1.794, 2.53], [4.393, 7.357, 5.405], [2.22, 3.815, 1.583], [5.173, 3.452, 2.381]], "N": [[0.421, 7.938, 1.604], [3.542, 8.902, 5.448], [6.294, 7.556, 5.148], [6.68, 8.516, 7.902], [4.014, 0.012, 2.939], [8.009, 3.496, 6.546], [5.689, 6.678, 0.005], [7.449, 5.805, 7.137], [5.514, 4.012, 8.425], [6.337, 1.659, 1.803], [2.128, 3.713, 5.441], [4.17, 6.987, 2.327], [1.905, 5.477, 2.278], [2.722, 1.224, 5.434]], "O": [[2.611, 6.352, 9.771], [8.101, 8.052, 0.142], [9.261, 0.445, 2.271], [1.377, 9.349, 3.638], [4.975, 2.294, 3.844], [6.583, 9.799, 3.72], [0.931, 2.31, 7.565], [4.679, 1.525, 9.686], [6.273, 4.876, 2.156], [3.004, 3.182, 8.679], [8.777, 8.394, 3.827], [8.12, 3.958, 9.218], [2.359, 6.004, 7.362], [8.709, 5.761, 1.488], [4.894, 6.751, 7.013], [8.733, 3.374, 1.904], [2.859, 8.794, 0.546], [0.961, 3.491, 0.199], [8.123, 5.209, 4.37], [2.425, 2.56, 2.718], [9.947, 1.848, 5.334], [1.111, 8.448, 8.611], [0.042, 5.621, 6.079], [6.748, 7.407, 2.496], [5.713, 9.255, 0.529], [4.101, 3.738, 0.902], [4.132, 4.46, 3.506], [1.601, 0.993, 9.695], [5.279, 0.685, 6.823], [3.012, 6.334, 4.768], [9.949, 6.107, 9.516], [7.733, 2.21, 4.152], [3.196, 9.881, 8.028], [7.846, 0.743, 6.476], [7.041, 0.892, 8.983]], "Sc": [[4.172, 5.776, 8.594]], "Si": [[5.468, 0.861, 3.185], [2.817, 9.835, 4.212], [6.711, 0.218, 7.49], [2.145, 9.51, 9.21], [5.718, 6.416, 1.687], [9.939, 9.065, 2.826], [6.581, 8.036, 9.564], [9.271, 7.098, 0.711], [4.483, 3.096, 9.355], [7.172, 4.23, 7.946], [8.503, 5.076, 5.934], [3.236, 5.796, 3.22], [1.581, 2.457, 9.012], [3.735, 0.194, 6.532], [8.346, 2.078, 5.644], [6.05, 0.915, 0.281], [6.516, 7.166, 6.79], [1.382, 2.318, 5.968], [7.137, 8.252, 3.858]]}}, "structure_relaxed_by_dft": {"cubic_cell_side_angstrom": 9.983, "positions_angstrom": {"Al": [[4.225, 8.77, 1.612], [1.346, 6.691, 8.549], [8.016, 4.791, 2.764], [9.288, 4.354, 0.392], [2.068, 7.01, 1.283], [3.234, 2.895, 4.244], [1.75, 5.391, 5.847], [8.239, 1.799, 2.549], [4.402, 7.364, 5.392], [2.197, 3.778, 1.612], [5.18, 3.444, 2.379]], "N": [[0.445, 7.934, 1.596], [3.566, 8.918, 5.427], [6.314, 7.599, 5.164], [6.666, 8.53, 7.911], [4.021, 0.015, 2.92], [8.006, 3.499, 6.556], [5.688, 6.716, 0.02], [7.451, 5.815, 7.149], [5.498, 4.027, 8.434], [6.349, 1.696, 1.798], [2.128, 3.71, 5.447], [4.152, 6.97, 2.311], [1.91, 5.445, 2.293], [2.714, 1.225, 5.42]], "O": [[2.612, 6.315, 9.756], [8.119, 8.063, 0.147], [9.272, 0.447, 2.269], [1.382, 9.348, 3.637], [4.991, 2.279, 3.841], [6.605, 9.809, 3.677], [0.915, 2.304, 7.567], [4.688, 1.523, 9.691], [6.272, 4.888, 2.161], [2.999, 3.136, 8.684], [8.796, 8.381, 3.812], [8.097, 3.958, 9.226], [2.372, 5.997, 7.347], [8.706, 5.773, 1.484], [4.9, 6.76, 7.004], [8.747, 3.39, 1.92], [2.881, 8.78, 0.513], [0.963, 3.475, 0.201], [8.118, 5.231, 4.385], [2.417, 2.53, 2.742], [9.942, 1.863, 5.327], [1.093, 8.417, 8.625], [0.034, 5.607, 6.119], [6.742, 7.422, 2.503], [5.748, 9.286, 0.551], [4.088, 3.717, 0.907], [4.143, 4.442, 3.512], [1.568, 0.967, 9.711], [5.254, 0.693, 6.839], [3.01, 6.339, 4.761], [9.95, 6.091, 9.516], [7.746, 2.228, 4.159], [3.141, 9.892, 8.003], [7.813, 0.744, 6.453], [7.043, 0.922, 8.97]], "Sc": [[4.171, 5.789, 8.581]], "Si": [[5.48, 0.862, 3.163], [2.815, 9.851, 4.202], [6.692, 0.231, 7.487], [2.121, 9.496, 9.204], [5.715, 6.427, 1.701], [9.956, 9.067, 2.811], [6.602, 8.056, 9.572], [9.286, 7.099, 0.701], [4.473, 3.089, 9.357], [7.162, 4.236, 7.944], [8.497, 5.075, 5.945], [3.244, 5.774, 3.227], [1.568, 2.429, 9.016], [3.715, 0.2, 6.524], [8.346, 2.088, 5.655], [6.069, 0.943, 0.28], [6.522, 7.176, 6.796], [1.372, 2.324, 5.97], [7.165, 8.271, 3.86]]}}, "run_times": ["a learned potential's quench at 7 K/ps in LAMMPS, 4 melts to a run, 4 runs (398 to 403 atoms): 3,264 to 3,961 s each on 4 vCPUs (AMD EPYC, Intel Xeon).", "a learned potential's quench of 6 small cells in LAMMPS (80 atoms): 197 s on 4 vCPUs (AMD EPYC).", "r²SCAN relaxation, 6 runs (80 to 83 atoms): 27 to 79 s each on 16 vCPUs (Intel Xeon).", "r²SCAN single point, 6 runs (80 to 83 atoms): 7 to 20 s each on 16 vCPUs (Intel Xeon).", "HSE06 single point, 6 runs (80 to 83 atoms): 22 to 34 s each on 16 vCPUs (Intel Xeon)."]}